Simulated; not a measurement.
{"reaction": "CuCl + H2O2 → Cu(OOH) + HCl", "what": "Protolysis in the gas: the OOH of H2O2 takes the place of Cl on Cu, and that leaves with its H.", "about": "One reaction of two uncharged molecules in the gas. The first is a precursor for atomic layer or chemical vapour deposition, a fragment of one or the product of its earlier exchanges, and the other a co-reactant, etchant, by-product or radical that it may meet. Such reactions run where doses overlap, and are only analogues of those on a surface. The reaction was listed by rule, so the same pair may react faster in another way, and its molecules may never have been made. Each is taken as a monomer, though some, such as BH3 and many of Al's, dimerise. Formulas show which atoms are joined, and no multiple bonds.", "method": {"program": "PySCF 2.15.1, in Gaussian basis sets with density fitting. Elements beyond Kr have scalar-relativistic core potentials, and lighter ones no relativity.", "search": "The learned potential OrbMol-v2 searched each molecule's shapes, conformers and spins. It sought the path from random guesses with the bonds half made, and by drawing the free molecules together, and followed each saddle down on both sides. Isomers of one complex are taken to interconvert freely.", "structures": "The lowest few forms of each molecule and the lowest path's saddles were relaxed in ωB97X-D3(BJ), in def2-TZVP with def2-SVP on C and H. So were that path's intermediates, and the reactants' complex and the deepest one where the potential binds them by over 34 kJ/mol, in one whole spin. That functional also gave the harmonic vibrations (by finite differences), the dipoles, the Mayer bond orders and the Hirshfeld charges, whose free atoms are spherical, spin-restricted Hartree–Fock ones.", "energies": "Single points on those structures in def2-TZVPD, with no counterpoise correction. ωB97M-V is the main method, and each molecule has the spin that is lowest in it. Open shells are unrestricted, and so is a singlet saddle, pair's complex or molecule with a partly filled d shell, where ωB97X-D3(BJ) finds that lower. Those states were tested for stability only in that functional, from which the others start. The d⁰ molecules of Cr, Ru and Os were tested too, unless a doubt says otherwise, but are taken as open shells only where all four functionals prefer that by 8 kJ/mol or more, since exact exchange favours it. Other singlet molecules are restricted and untested. r²SCAN has no exact exchange, and usually puts barriers too low. Spin–orbit coupling is left out, but for the levels of free O, OH and halogen atoms, which are from separate first-order PBE0 runs in our DFT code.", "CCSD(T)": "On restricted Hartree–Fock orbitals with a frozen core, in def2-TZVPP, plus MP2's change on going to def2-QZVPP. It isn't extrapolated to a complete basis. Transition metals' outer s and p shells, and the d shells of Ga to Br and In to I, are correlated in these valence bases with no counterpoise correction, which overbinds their saddles and complexes (by up to 26 kJ/mol, or 39%, in a few tests in MP2).", "thermal_terms": "Ideal gases at 1 bar, of rigid rotors with unscaled harmonic vibrations, each in one conformer. The entropy of modes under about 100 cm⁻¹ is damped by Grimme's formula. All the methods share these terms.", "rates": "Transition-state theory from the free reactants over each saddle, with Eckart's tunnelling. That is in series with their meeting, as hard spheres 5 Å across, and with the products' parting, by detailed balance with such a meeting (or for a single product, with its falling apart at kT/h). They're forward rates, in the limit of high pressure, with any complex in a steady state. An error of 10 kJ/mol changes one eightfold at 300 °C. The shared entropies' error can be tenfold too, and isn't in the spread."}, "known_errors": ["Against measurements on small molecules, ωB97M-V missed three of our five marks. Its reaction enthalpies are off by 7 kJ/mol on average (8%) in 27 cases with no transition metal, which passed, and by 20 (24%) in 14 with one, which missed. Its 16 rates of abstraction are off threefold on average, which passed. Its 12 other rates are off twentyfold, and their changes between like cases by 106%, which missed. The worst are its only two of transition metals: Ti(NMe2)4 with NH3 is ten million times too slow, for no known reason, and Fe(CO)4 with H2, which changes spin, 20,000 times too fast. Its 20 activation energies are off by 7 kJ/mol (42%), which missed. In that order CCSD(T), which lacks that Ti case, is off by 6%, 16%, elevenfold, eightfold and 21%. Four more cases have no calculated rate. Nearly all the rates are of silanes and germanes, and none is of Mo, W, Ru, Rh or Ir, nor of an exchange between centres, a silylation, an addition to an oxo or a transfer of O.", "In 47 random cases with a rate, most of them small, a separate search from other random starts gave one over ten times higher in 1 (2%), by 300,000 times, and over ten times lower in 2.", "DFT refines only the potential's lowest saddle for a stage, unless that fails. "], "molecules": {"CuCl": {"spin": "singlet", "reacting_bonds": ["Cu–Cl 2.08 Å, order 0.94"], "charges_e": ["Cu +0.42"], "dipole_D": 5.57, "symmetry_number": 1}, "H2O2": {"spin": "singlet", "reacting_bonds": ["H–O 0.97 Å, order 0.98"], "dipole_D": 1.85, "symmetry_number": 2}, "Cu(OOH)": {"spin": "singlet", "reacting_bonds": ["Cu–O 1.82 Å, order 0.82; summed over that group's 2 donor atoms, 0.86"], "charges_e": ["Cu +0.43"], "dipole_D": 4.51, "symmetry_number": 1}, "HCl": {"spin": "singlet", "reacting_bonds": ["H–Cl 1.28 Å, order 0.99"], "dipole_D": 1.26, "symmetry_number": 1}}, "reaction_enthalpy_at_298_K_kJ_mol": {"ωB97M-V": 116.4, "PW6B95-D3(BJ)": 115.0, "PBE0-D3(BJ)": 116.8, "r²SCAN-D4": 97.0, "CCSD(T)": 112.6, "range": "19.8 kJ/mol, 18% of their mean size", "signs": "agree"}, "of_which_zero_point_kJ_mol": -12.4, "reaction_entropy_at_298_K_J_mol_K": 6.5, "ωB97M-V_reaction_free_energy_at_1_bar_kJ_mol": {"100 °C": 113.9, "200 °C": 113.1, "300 °C": 112.1, "400 °C": 111.0}, "paths": [{"whole_spin": "singlet", "tries": 72, "path": "The lowest found. A lower one may exist.", "stages": [{"no_barrier": "On the potential the free products can fall together into the reactants' complex with no barrier. ωB97X-D3(BJ) single points at 24 places on that approach, from +0 to -234 kJ/mol over those molecules in their lowest spins, show none over 4 kJ/mol, though one between two of them wouldn't show, and that functional and basis tend to bind more than ωB97M-V does."}], "lowest_complexes_found": [{"what": "the reactants' complex", "enthalpy_over_the_free_reactants_at_298_K_kJ_mol": {"ωB97M-V": -93.3, "PW6B95-D3(BJ)": -90.8, "PBE0-D3(BJ)": -94.7, "r²SCAN-D4": -116.8, "range": "26.0 kJ/mol, 26% of their mean size", "signs": "agree"}, "entropy_at_298_K_J_mol_K": -129.2, "parting": ["Cu–Cl 2.08 Å, order 0.97", "H–O 0.97 Å, order 0.95"], "forming": ["Cu–O 1.98 Å, order 0.35", "H–Cl 4.55 Å, order 0.00"], "charge_on_the_first_reactants_atoms_e": -0.19}]}], "rates": {"no_saddle": "The methods enter only by the reaction's free energy, so their agreement says nothing of the rate's error.", "°C": [100, 200, 300, 400], "log10_rate_constant_cm3_per_molecule_and_s": {"ωB97M-V": [-25.3, -21.8, -19.5, -17.9], "PW6B95-D3(BJ)": [-25.1, -21.6, -19.4, -17.7], "PBE0-D3(BJ)": [-25.4, -21.9, -19.5, -17.9], "r²SCAN-D4": [-22.6, -19.7, -17.7, -16.4], "CCSD(T)": [-24.8, -21.4, -19.2, -17.6], "range": [2.8, 2.2, 1.8, 1.5]}, "ωB97M-V_log10_chance_per_collision": [-16.0, -12.5, -10.2, -8.6], "ωB97M-V_limited_at_300_°C_by": "the products' parting, so this is only a ceiling, and the need to line up can make the real rate far lower"}, "run_times": ["search over shapes, conformers and spins, with the learned potential OrbMol-v2, 4 runs (2 to 4 atoms): 8 to 14 s each on 4 vCPUs (AMD EPYC).", "ωB97X-D3(BJ) relaxations and vibrations, and single points in four functionals, in PySCF, 2 runs (2 to 4 atoms): 22 to 210 s each on 16 vCPUs (AMD EPYC).", "ωB97X-D3(BJ) relaxations and vibrations, and single points in four functionals, in PySCF, 2 runs (2 to 4 atoms): 8 to 23 s each on 4 vCPUs (AMD EPYC).", "search for a reaction's path, with the learned potential OrbMol-v2 (6 atoms): 133 s on 16 vCPUs (AMD EPYC).", "ωB97X-D3(BJ) single points along a path, in PySCF (6 atoms): 347 s on 8 vCPUs (AMD EPYC).", "ωB97X-D3(BJ) relaxation of a complex, its vibrations, and single points in four functionals, in PySCF (6 atoms): 136 s on 8 vCPUs (AMD EPYC).", "CCSD(T) in a triple-zeta basis, and MP2 in that and a quadruple-zeta one, in PySCF, 4 runs (2 to 4 atoms): 4 to 90 s each on 4 vCPUs (AMD EPYC)."]}